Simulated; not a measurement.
{"material": "Pnma Ni₃B(011) on Fm-3m LiCl(100)", "family": "metals on semiconductors and insulators", "design": {"substrate": "LiCl", "film": "Ni3B", "fit": 1}, "method": "One abrupt interface between two stoichiometric slabs in vacuum, at 0 K, with the film strained to the substrate. Indices are on the axes of each space group's standard setting. Each crystal was relaxed beforehand in r²SCAN+rVV10 in VASP. The learned potential PET-MAD ranked its faces and endings, and with D3 chose the arrangement, and but for magnetic metals and some other magnets set the film's thinning and inner displacements and each slab's far face, which DFT holds as they are. r²SCAN+rVV10 in our DFT code (PAW, 480 eV, dipole correction) relaxed up to 6 Å on each side of the interface, and the same atoms of each slab alone, for up to three pairs of endings. The values are those of the pair with the highest work of separation less the cost of its two cuts, which is the potential's less what the bare slabs gain in DFT. Band edges are those of the unstrained bulk crystals in HSE06, plus any spin–orbit shift from r²SCAN in VASP, lined up by the atoms' potentials in each slab's middle, and followed to the interface along any field there.", "check_against_measurements": {"summary": "The barriers were compared with published measurements on 249 pairs, whatever face was measured and with a pair's two barriers related by its measured gap, and were 0.45 eV off for electrons and 0.53 for holes (root mean square), with the largest misses on wide gaps. Their differences between two substrates under one metal beat predicting none, though for electrons only narrowly without the gaps of over 5 eV, but those between two metals on one substrate didn't: they were 0.44 eV off against 0.38, though 70% of those measured at 0.2 eV or more had the right sign. The works were compared with those of 62 pairs, mostly from liquid drops on ceramics or glass and then raised by 28% (the median by which the solid metals' calculated surface energies exceed their liquids' measured surface tensions), and were 0.76 J/m² too high on average, most of all on nitrides, SiC and diamond, and their differences were worse than predicting none (1.04 against 0.54 J/m²). The dipole is unchecked. Where two metals' barriers were calculated to differ by 0.65 eV or more, the measured difference was typically a third of that, so a ranking of metals is the calculation's, and may not hold in real contacts. The 25 electron barriers that were calculated at 0.6 eV or less, with 1.5 eV or more for holes, were 0.5 eV too low on average. About a fifth of the library was added after this comparison: most of its magnets, ordered alloys and semimetals, every crystal of over 24 atoms, and those with Pr, Nd or a noble gas. Eleven electron barriers with those metals, seven of them Cr's, were then 0.77 eV off, or 0.43 without Cr on BN, which was 2.2 eV too low. Three more were stopped unfinished.", "properties": {"electron barrier": {"bar": "missed, with an error in a change of substrate of 0.63 eV, against a bar of 0.40 and 1.31 for predicting no change", "least_change_taken_as_resolved": "0.65 eV"}, "hole barrier": {"bar": "missed, with an error in a change of substrate of 0.80 eV, against a bar of 0.40 and 1.71 for predicting no change", "least_change_taken_as_resolved": "0.8 eV"}}, "failed": {"a barrier's change between two metals on one substrate": "an error of 0.44 eV, against a bar of 0.40 and 0.38 for predicting no change", "work of separation": "an error in a change of 1.04 J/m², against a bar of 0.45 and 0.54 for predicting no change"}}, "known_limit": "Against measurements of liquid metals on crystals with a gap, this method's works of separation did worse than predicting no change. They are those of ideal, clean faces, and can be many times the measured ones, above all on diamond, SiC and nitrides. Our DFT code often warns that a k-mesh, which is shifted off Γ, lacks the crystal's symmetry. For 107 bulk crystals with that warning, the HSE06 gaps were within 0.1 eV of VASP's. Its effect on the slabs is untested.", "warnings": ["Nothing tests how far the two crystals would react in time, or whether this interface could be grown. Other faces, endings or oxygen contents can give very different values."], "substrate": {"formula": "LiCl", "space_group": "Fm-3m", "lattice_lengths_A": [5.083, 5.083, 5.083], "face": "(100)", "cells_in_the_ending": 1, "outer_planes_before_relaxing": "LiCl, LiCl at 2.5 Å", "on_the_relaxed_bare_face": "each element's outermost atom lies at a depth of 0.0 Å for Cl and 0.2 Å for Li", "hse06_gap_eV": 7.89, "r2scan_rvv10_gap_without_spin_orbit_coupling_eV": 7.33, "spin_orbit_coupling_included": false, "bare_ionisation_energy_eV": 7.85, "bare_electron_affinity_eV": -0.04}, "film": {"formula": "Ni3B", "space_group": "Pnma", "lattice_lengths_A": [5.139, 6.54, 4.328], "face": "(011)", "cells_in_the_ending": 1, "outer_planes_before_relaxing": "Ni₂, Ni₂ at 0.3 Å, B₂ at 0.7 Å, Ni₂ at 1.0 Å", "on_the_relaxed_bare_face": "each element's outermost atom lies at a depth of 0.0 Å for Ni and 0.5 Å for B", "note": "The lattice lengths are the unstrained crystal's, and the bare levels the strained film's.", "bare_work_function_eV": 4.93}, "fit": "2 cells of Ni₃B(011) on 6 of LiCl(100), with [100] along [001], in 77.5 Å² and 224 atoms; the film is strained by −1.1% and −2.8% in the plane and +2.4% along its normal", "values": {"electron_barrier_eV": 3.88, "hole_barrier_eV": 4.01, "work_of_separation_J_per_m2": 0.67, "shortest_distance_across_A": 2.27, "interface_dipole_eV": 1.1}, "standard_errors": {}, "definitions": {"electron_barrier_eV": "The substrate's conduction edge less the Fermi level.", "hole_barrier_eV": "The Fermi level less the substrate's valence edge.", "work_of_separation_J_per_m2": "The energy to part the interface into two relaxed slabs, with the film still strained.", "shortest_distance_across_A": "The shortest distance between an atom of the substrate and one of the film.", "interface_dipole_eV": "How far joining raises the film's levels against the substrate's, from where a common vacuum level puts them."}, "search": ["the learned potential PET-MAD, with D3's dispersion, relaxed 30 placings of 3 pairs of endings, and has a work of separation of 0.91 J/m² for this one", "LiCl ends, before relaxing and in one cell of its face, in LiCl, LiCl at 2.5 Å", "Ni₃B ends, before relaxing and in one cell of its face, in Ni₂, Ni₂ at 0.3 Å, B₂ at 0.7 Å, Ni₂ at 1.0 Å"], "other_endings": ["in the same DFT with Ni₃B ending in Ni₂, B₂ at 0.3 Å, Ni₂ at 0.7 Å, Ni₂ at 1.4 Å, which ranks 0.27 J/m² behind: electron barrier 3.89 eV, hole barrier 4.00 eV, dipole +0.74 eV and work of separation 0.66 J/m², with a bare work function of 4.59 eV for Ni₃B and Ni–Cl nearest across (its joined cell's furthest atom, of Li, moved 0.39 Å)", "in the same DFT with Ni₃B ending in Ni, Ni at 0.9 Å, Ni₂ at 1.2 Å, B₂ at 1.6 Å (the cut goes through a plane of Ni₂, and leaves it partly filled, with Ni), which ranks 0.28 J/m² behind: electron barrier 3.68 eV, hole barrier 4.21 eV, dipole +0.93 eV and work of separation 0.66 J/m², with a bare work function of 4.57 eV for Ni₃B and Ni–Cl nearest across (its joined cell's furthest atom, of Li, moved 0.94 Å)"], "bonding": "shortest distance across 2.27 Å (Ni–Cl, the film's atom first); contacts within 1.17 times their covalent radii and 0.7 Å of both atoms' shortest: Ni–Cl 6.5 per nm² at 2.27–2.48 Å, B–Li 1.3 per nm² at 2.47 Å, Ni–Li 11.6 per nm² at 2.65–2.88 Å", "structure": {"cell_A": [[3.594, 3.594, 0.0], [-10.782, 10.782, 0.0], [0.0, 0.0, 48.0]], "symbols": "Li Cl Li Cl Li Cl Li Cl Li Cl Li Cl Li Cl Li Cl Li Cl Li Cl Li Cl Li Cl Li Cl Li Cl Li Cl Li Cl Li Cl Li Cl Li Cl Li Cl Li Cl Li Cl Li Cl Li Cl Li Cl Li Cl Li Cl Li Cl Li Cl Li Cl Li Cl Li Cl Li Cl Li Cl Li Cl Li Cl Li Cl Li Cl Li Cl Li Cl Li Cl Li Cl Li Cl Li Cl Li Cl Li Cl Li Cl Li Cl Ni Ni Ni Ni B B Ni Ni Ni Ni B B Ni Ni Ni Ni Ni Ni Ni Ni B B Ni Ni Ni Ni B B Ni Ni Ni Ni Ni Ni Ni Ni B B Ni Ni Ni Ni B B Ni Ni Ni Ni Ni Ni Ni Ni B B Ni Ni Ni Ni B B Ni Ni Ni Ni Ni Ni Ni Ni B B Ni Ni Ni Ni B B Ni Ni Ni Ni Ni Ni Ni Ni B B Ni Ni Ni Ni B B Ni Ni Ni Ni Ni Ni Ni Ni B B Ni Ni Ni Ni B B Ni Ni Ni Ni Ni Ni Ni Ni B B Ni Ni Ni Ni B B Ni Ni Ni Ni", "substrate_atoms": 96, "positions_from_the_learned_potential_A": [[-5.39, 8.99, 7.44], [-7.18, 7.19, 7.26], [-7.18, 7.19, 9.8], [-5.39, 8.98, 9.87], [-5.39, 8.98, 12.39], [-7.19, 7.19, 12.39], [-7.19, 7.19, 14.93], [-5.39, 8.98, 14.93], [-5.39, 8.98, 17.47], [-7.19, 7.19, 17.47], [-7.19, 7.19, 20.01], [-5.39, 8.98, 20.01], [-5.33, 9.03, 22.47], [-7.14, 7.25, 22.67], [-7.06, 7.45, 25.22], [-5.37, 9.33, 25.24], [-8.98, 8.99, 7.44], [-7.18, 10.78, 7.26], [-7.18, 10.79, 9.8], [-5.39, 12.58, 9.87], [-5.39, 12.58, 12.39], [-7.19, 10.78, 12.39], [-7.19, 10.78, 14.93], [-5.39, 12.58, 14.93], [-5.39, 12.58, 17.47], [-7.19, 10.78, 17.47], [-7.19, 10.78, 20.01], [-5.39, 12.58, 20.01], [-5.41, 12.56, 22.42], [-7.21, 10.77, 22.59], [-7.42, 10.8, 25.08], [-5.55, 12.61, 25.12], [-1.79, 5.39, 7.44], [-3.59, 3.59, 7.26], [-3.58, 3.6, 9.8], [-1.8, 5.39, 9.87], [-1.8, 5.39, 12.39], [-3.59, 3.59, 12.39], [-3.59, 3.59, 14.93], [-1.8, 5.39, 14.93], [-1.8, 5.39, 17.47], [-3.59, 3.59, 17.47], [-3.59, 3.59, 20.01], [-1.8, 5.39, 20.01], [-1.77, 5.44, 22.45], [-3.55, 3.62, 22.59], [-3.4, 3.62, 25.01], [-1.59, 5.42, 25.06], [-5.39, 5.39, 7.44], [-3.59, 7.19, 7.26], [-3.58, 7.19, 9.8], [-1.8, 8.98, 9.87], [-1.8, 8.98, 12.39], [-3.59, 7.19, 12.39], [-3.59, 7.19, 14.93], [-1.8, 8.98, 14.93], [-1.8, 8.98, 17.47], [-3.59, 7.19, 17.47], [-3.59, 7.19, 20.01], [-1.8, 8.98, 20.01], [-5.36, 5.47, 22.45], [-3.54, 7.26, 22.68], [-3.23, 7.22, 25.51], [-5.22, 5.52, 25.17], [-8.98, 12.58, 7.44], [-10.78, 10.78, 7.26], [-10.77, 10.79, 9.8], [-8.98, 12.58, 9.87], [1.8, 1.8, 12.39], [0.0, 0.0, 12.39], [0.0, 0.0, 14.93], [1.8, 1.8, 14.93], [1.8, 1.8, 17.47], [0.0, 0.0, 17.47], [0.0, 0.0, 20.01], [1.8, 1.8, 20.01], [1.69, 1.73, 22.43], [3.5, 3.51, 22.53], [-7.46, 14.1, 24.94], [1.53, 1.57, 25.02], [-1.79, 1.8, 7.44], [0.0, 3.59, 7.26], [0.01, 3.6, 9.8], [1.8, 5.39, 9.87], [1.8, 5.39, 12.39], [-0.0, 3.59, 12.39], [-0.0, 3.59, 14.93], [1.8, 5.39, 14.93], [1.8, 5.39, 17.47], [-0.0, 3.59, 17.47], [-0.0, 3.59, 20.01], [1.8, 5.39, 20.01], [1.76, 5.33, 22.41], [-0.05, 3.54, 22.6], [-0.08, 3.38, 25.23], [1.74, 5.15, 25.21], [1.57, 3.25, 40.74], [-8.38, 9.48, 40.74], [-6.0, 9.62, 40.56], [-9.36, 11.66, 40.56], [-0.51, 0.8, 40.28], [-5.92, 11.55, 40.28], [-3.98, 10.95, 40.03], [-7.09, 13.23, 40.03], [0.03, 2.34, 39.19], [-7.47, 11.01, 39.19], [-7.03, 9.02, 38.96], [-8.75, 12.69, 38.96], [2.23, 3.84, 38.51], [-5.37, 12.41, 38.51], [-5.46, 10.0, 38.14], [-9.73, 11.12, 38.14], [-7.57, 12.53, 37.3], [-1.48, 2.45, 37.3], [0.94, 2.51, 36.93], [-7.64, 10.11, 36.93], [-9.59, 9.91, 36.58], [1.14, 4.46, 36.58], [3.06, 3.98, 36.25], [-5.51, 11.58, 36.25], [-9.04, 11.53, 35.53], [-5.87, 9.31, 35.53], [0.01, 1.99, 35.2], [-7.12, 11.03, 35.2], [-6.93, 12.98, 34.85], [1.66, 5.4, 34.85], [1.58, 2.99, 34.48], [-8.12, 9.47, 34.48], [-5.92, 10.87, 33.61], [0.18, 0.79, 33.61], [-8.19, 11.66, 33.24], [-0.61, 3.06, 33.24], [-7.95, 8.27, 32.89], [2.78, 2.82, 32.88], [-6.08, 13.12, 32.56], [1.52, 4.55, 32.56], [-7.41, 9.89, 31.83], [1.17, 2.27, 31.82], [-9.11, 11.13, 31.47], [-0.07, 3.98, 31.47], [-5.28, 11.37, 31.17], [3.31, 3.75, 31.16], [-7.55, 12.14, 30.73], [-1.08, 2.42, 30.77], [1.17, 3.83, 29.86], [-8.93, 9.92, 29.87], [-6.51, 10.07, 29.58], [1.01, 1.42, 29.55], [-0.92, 1.3, 29.1], [-6.36, 12.0, 29.08], [-4.43, 11.45, 28.87], [-7.52, 13.76, 28.78], [-0.37, 2.94, 28.09], [-7.97, 11.45, 28.11], [-7.46, 9.5, 27.96], [1.59, 2.47, 27.98], [1.73, 4.33, 27.39], [-9.31, 9.38, 27.38], [-5.93, 10.46, 27.22], [0.64, 0.95, 27.17], [-3.82, 8.65, 40.74], [-2.99, 4.08, 40.74], [-0.61, 4.23, 40.56], [-3.97, 6.27, 40.56], [-5.9, 6.19, 40.28], [-0.53, 6.16, 40.28], [1.41, 5.56, 40.03], [-1.7, 7.84, 40.03], [-5.36, 7.73, 39.19], [-2.08, 5.62, 39.19], [-1.64, 3.62, 38.96], [-3.36, 7.3, 38.96], [-3.16, 9.23, 38.51], [0.02, 7.02, 38.51], [-0.07, 4.61, 38.14], [-4.34, 5.73, 38.14], [-2.18, 7.14, 37.3], [-6.87, 7.84, 37.3], [-4.45, 7.9, 36.93], [-2.25, 4.72, 36.93], [-4.2, 4.51, 36.58], [-4.25, 9.85, 36.58], [-2.34, 9.37, 36.25], [-0.12, 6.19, 36.25], [-3.65, 6.14, 35.53], [-0.48, 3.92, 35.53], [-5.38, 7.39, 35.2], [-1.73, 5.64, 35.2], [-1.54, 7.59, 34.85], [-3.73, 10.79, 34.85], [-3.81, 8.38, 34.48], [-2.73, 4.08, 34.48], [-0.53, 5.48, 33.61], [-5.21, 6.18, 33.61], [-2.8, 6.27, 33.24], [-6.0, 8.46, 33.24], [-2.56, 2.88, 32.89], [-2.61, 8.22, 32.88], [-0.69, 7.72, 32.56], [-3.87, 9.94, 32.56], [-1.99, 4.48, 31.85], [-4.24, 7.66, 31.85], [-3.75, 5.75, 31.53], [-5.5, 9.41, 31.52], [0.11, 5.94, 31.17], [-2.11, 9.15, 31.19], [-2.18, 6.72, 30.83], [-6.47, 7.83, 30.79], [-4.28, 9.23, 29.97], [-3.58, 4.52, 29.98], [-1.15, 4.64, 29.57], [-4.4, 6.78, 29.59], [-6.33, 6.61, 29.14], [-1.01, 6.56, 29.19], [0.94, 6.07, 28.87], [-2.27, 8.23, 28.95], [-5.78, 8.26, 28.17], [-2.66, 6.01, 28.15], [-2.08, 4.06, 27.9], [-3.83, 7.64, 27.9], [-3.75, 9.54, 27.56], [-4.0, 4.0, 27.6], [-0.64, 5.2, 27.2], [-4.95, 6.16, 27.28]], "relaxed_positions_A": [[-5.39, 8.99, 7.44], [-7.18, 7.19, 7.26], [-7.18, 7.19, 9.8], [-5.39, 8.98, 9.87], [-5.39, 8.98, 12.39], [-7.19, 7.19, 12.39], [-7.19, 7.19, 14.93], [-5.39, 8.98, 14.93], [-5.39, 8.98, 17.47], [-7.19, 7.19, 17.47], [-7.19, 7.19, 20.01], [-5.39, 8.98, 20.01], [-5.33, 9.06, 22.59], [-7.13, 7.26, 22.63], [-7.06, 7.56, 25.38], [-5.41, 9.39, 25.22], [-8.98, 8.99, 7.44], [-7.18, 10.78, 7.26], [-7.18, 10.79, 9.8], [-5.39, 12.58, 9.87], [-5.39, 12.58, 12.39], [-7.19, 10.78, 12.39], [-7.19, 10.78, 14.93], [-5.39, 12.58, 14.93], [-5.39, 12.58, 17.47], [-7.19, 10.78, 17.47], [-7.19, 10.78, 20.01], [-5.39, 12.58, 20.01], [-5.39, 12.57, 22.5], [-7.2, 10.78, 22.52], [-7.44, 10.88, 25.15], [-5.52, 12.69, 25.07], [-1.79, 5.39, 7.44], [-3.59, 3.59, 7.26], [-3.58, 3.6, 9.8], [-1.8, 5.39, 9.87], [-1.8, 5.39, 12.39], [-3.59, 3.59, 12.39], [-3.59, 3.59, 14.93], [-1.8, 5.39, 14.93], [-1.8, 5.39, 17.47], [-3.59, 3.59, 17.47], [-3.59, 3.59, 20.01], [-1.8, 5.39, 20.01], [-1.74, 5.42, 22.52], [-3.55, 3.63, 22.55], [-3.36, 3.59, 25.04], [-1.57, 5.37, 25.03], [-5.39, 5.39, 7.44], [-3.59, 7.19, 7.26], [-3.58, 7.19, 9.8], [-1.8, 8.98, 9.87], [-1.8, 8.98, 12.39], [-3.59, 7.19, 12.39], [-3.59, 7.19, 14.93], [-1.8, 8.98, 14.93], [-1.8, 8.98, 17.47], [-3.59, 7.19, 17.47], [-3.59, 7.19, 20.01], [-1.8, 8.98, 20.01], [-5.35, 5.48, 22.55], [-3.54, 7.26, 22.6], [-3.14, 7.18, 25.6], [-5.18, 5.49, 25.15], [-8.98, 12.58, 7.44], [-10.78, 10.78, 7.26], [-10.77, 10.79, 9.8], [-8.98, 12.58, 9.87], [1.8, 1.8, 12.39], [0.0, 0.0, 12.39], [0.0, 0.0, 14.93], [1.8, 1.8, 14.93], [1.8, 1.8, 17.47], [0.0, 0.0, 17.47], [0.0, 0.0, 20.01], [1.8, 1.8, 20.01], [1.7, 1.76, 22.47], [3.53, 3.54, 22.46], [-7.42, 14.18, 24.9], [1.6, 1.68, 24.9], [-1.79, 1.8, 7.44], [0.0, 3.59, 7.26], [0.01, 3.6, 9.8], [1.8, 5.39, 9.87], [1.8, 5.39, 12.39], [0.0, 3.59, 12.39], [0.0, 3.59, 14.93], [1.8, 5.39, 14.93], [1.8, 5.39, 17.47], [0.0, 3.59, 17.47], [0.0, 3.59, 20.01], [1.8, 5.39, 20.01], [1.76, 5.34, 22.51], [-0.04, 3.56, 22.49], [-0.07, 3.31, 25.4], [1.75, 5.19, 25.11], [1.59, 3.22, 40.79], [-8.36, 9.44, 40.79], [-5.99, 9.59, 40.62], [-9.34, 11.63, 40.62], [-0.49, 0.76, 40.34], [-5.91, 11.52, 40.34], [-3.97, 10.92, 40.09], [-7.08, 13.2, 40.09], [0.05, 2.31, 39.24], [-7.45, 10.98, 39.24], [-7.02, 8.98, 39.02], [-8.73, 12.66, 39.02], [2.24, 3.81, 38.56], [-5.36, 12.38, 38.56], [-5.44, 9.96, 38.2], [-9.71, 11.08, 38.2], [-7.56, 12.5, 37.35], [-1.47, 2.41, 37.35], [0.96, 2.48, 36.99], [-7.62, 10.07, 36.99], [-9.57, 9.87, 36.63], [1.16, 4.43, 36.63], [3.07, 3.95, 36.3], [-5.5, 11.55, 36.3], [-9.03, 11.5, 35.59], [-5.85, 9.28, 35.59], [0.03, 1.96, 35.26], [-7.11, 11.0, 35.26], [-6.92, 12.95, 34.91], [1.67, 5.37, 34.91], [1.59, 2.96, 34.53], [-8.11, 9.44, 34.54], [-5.91, 10.84, 33.67], [0.2, 0.76, 33.66], [-8.18, 11.63, 33.29], [-0.6, 3.03, 33.3], [-7.93, 8.24, 32.94], [2.8, 2.79, 32.94], [-6.07, 13.08, 32.61], [1.54, 4.52, 32.62], [-7.4, 9.86, 31.88], [1.19, 2.25, 31.87], [-9.1, 11.1, 31.54], [-0.05, 3.95, 31.53], [-5.27, 11.33, 31.23], [3.32, 3.72, 31.21], [-7.53, 12.11, 30.8], [-1.06, 2.39, 30.81], [1.15, 3.83, 29.92], [-8.95, 9.91, 29.92], [-6.53, 10.06, 29.62], [1.02, 1.42, 29.62], [-0.9, 1.27, 29.1], [-6.37, 11.98, 29.09], [-4.43, 11.46, 28.94], [-7.58, 13.69, 28.87], [-0.37, 2.95, 28.13], [-8.01, 11.43, 28.13], [-7.49, 9.48, 27.98], [1.57, 2.43, 27.96], [1.69, 4.32, 27.43], [-9.35, 9.35, 27.42], [-5.94, 10.47, 27.29], [0.54, 0.89, 27.33], [-3.8, 8.61, 40.79], [-2.97, 4.05, 40.79], [-0.6, 4.2, 40.62], [-3.95, 6.24, 40.62], [-5.88, 6.16, 40.34], [-0.51, 6.13, 40.34], [1.42, 5.53, 40.09], [-1.68, 7.81, 40.09], [-5.34, 7.7, 39.24], [-2.06, 5.59, 39.24], [-1.63, 3.59, 39.02], [-3.34, 7.27, 39.02], [-3.15, 9.2, 38.56], [0.03, 6.99, 38.56], [-0.05, 4.57, 38.2], [-4.32, 5.69, 38.2], [-2.17, 7.11, 37.35], [-6.86, 7.81, 37.35], [-4.44, 7.87, 36.99], [-2.23, 4.68, 36.99], [-4.18, 4.48, 36.63], [-4.23, 9.82, 36.63], [-2.32, 9.34, 36.3], [-0.11, 6.16, 36.3], [-3.64, 6.1, 35.59], [-0.46, 3.89, 35.59], [-5.36, 7.35, 35.26], [-1.72, 5.61, 35.26], [-1.53, 7.56, 34.91], [-3.72, 10.76, 34.91], [-3.8, 8.35, 34.53], [-2.71, 4.05, 34.54], [-0.52, 5.45, 33.67], [-5.19, 6.15, 33.66], [-2.78, 6.24, 33.29], [-5.99, 8.42, 33.3], [-2.54, 2.85, 32.94], [-2.6, 8.18, 32.94], [-0.68, 7.69, 32.61], [-3.85, 9.91, 32.62], [-1.98, 4.44, 31.89], [-4.21, 7.63, 31.9], [-3.74, 5.72, 31.59], [-5.49, 9.38, 31.59], [0.12, 5.91, 31.22], [-2.1, 9.11, 31.23], [-2.16, 6.69, 30.87], [-6.46, 7.8, 30.84], [-4.3, 9.2, 30.03], [-3.58, 4.51, 30.03], [-1.16, 4.63, 29.61], [-4.41, 6.77, 29.63], [-6.34, 6.59, 29.19], [-1.0, 6.55, 29.2], [0.96, 6.08, 28.92], [-2.3, 8.22, 29.0], [-5.81, 8.24, 28.21], [-2.68, 6.01, 28.19], [-2.09, 4.07, 27.9], [-3.86, 7.64, 27.92], [-3.79, 9.56, 27.62], [-4.02, 4.03, 27.65], [-0.64, 5.24, 27.28], [-5.0, 6.16, 27.31]], "largest_force_eV_per_A": 0.067}, "run_times": ["structure search with the learned potential PET-MAD and D3 (224 atoms): 423 s on 16 vCPUs (AMD EPYC).", "r²SCAN+rVV10 potentials and edges of a bulk crystal in our DFT code (2 atoms): 7 s on 16 vCPUs (AMD EPYC).", "HSE06 band edges of a bulk crystal in our DFT code (2 atoms): 4 s on 16 vCPUs (AMD EPYC).", "r²SCAN+rVV10 relaxation of a slab in our DFT code, 7 runs (96 to 224 atoms): 82 to 2,327 s each on 16 vCPUs (Intel Xeon).", "r²SCAN+rVV10 single point of a slab in our DFT code, 7 runs (96 to 224 atoms): 67 to 1,076 s each on 16 vCPUs (Intel Xeon)."]}